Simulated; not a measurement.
{"material": "Pa-3 CoS₂(100) on Cmc2₁ Ca₃Ti₂O₇(100)", "family": "metals on semiconductors and insulators", "design": {"substrate": "Ca3Ti2O7", "film": "CoS2", "fit": 1}, "method": "One abrupt interface between two stoichiometric slabs in vacuum, at 0 K, with the film strained to the substrate. Indices are on the axes of each space group's standard setting. Each crystal was relaxed beforehand in r²SCAN+rVV10 in VASP. The learned potential PET-MAD ranked its faces and endings, and with D3 chose the arrangement, and but for magnetic metals and some other magnets set the film's thinning and inner displacements and each slab's far face, which DFT holds as they are. r²SCAN+rVV10 in our DFT code (PAW, 480 eV, dipole correction) relaxed up to 6 Å on each side of the interface, and the same atoms of each slab alone, for up to three pairs of endings. The values are those of the pair with the highest work of separation less the cost of its two cuts, which is the potential's less what the bare slabs gain in DFT. Band edges are those of the unstrained bulk crystals in HSE06, plus any spin–orbit shift from r²SCAN in VASP, lined up by the atoms' potentials in each slab's middle, and followed to the interface along any field there.", "check_against_measurements": {"summary": "The barriers were compared with published measurements on 249 pairs, whatever face was measured and with a pair's two barriers related by its measured gap, and were 0.45 eV off for electrons and 0.53 for holes (root mean square), with the largest misses on wide gaps. Their differences between two substrates under one metal beat predicting none, though for electrons only narrowly without the gaps of over 5 eV, but those between two metals on one substrate didn't: they were 0.44 eV off against 0.38, though 70% of those measured at 0.2 eV or more had the right sign. The works were compared with those of 62 pairs, mostly from liquid drops on ceramics or glass and then raised by 28% (the median by which the solid metals' calculated surface energies exceed their liquids' measured surface tensions), and were 0.76 J/m² too high on average, most of all on nitrides, SiC and diamond, and their differences were worse than predicting none (1.04 against 0.54 J/m²). The dipole is unchecked. Where two metals' barriers were calculated to differ by 0.65 eV or more, the measured difference was typically a third of that, so a ranking of metals is the calculation's, and may not hold in real contacts. The 25 electron barriers that were calculated at 0.6 eV or less, with 1.5 eV or more for holes, were 0.5 eV too low on average. About a fifth of the library was added after this comparison: most of its magnets, ordered alloys and semimetals, every crystal of over 24 atoms, and those with Pr, Nd or a noble gas. Eleven electron barriers with those metals, seven of them Cr's, were then 0.77 eV off, or 0.43 without Cr on BN, which was 2.2 eV too low. Three more were stopped unfinished.", "properties": {"electron barrier": {"bar": "missed, with an error in a change of substrate of 0.63 eV, against a bar of 0.40 and 1.31 for predicting no change", "least_change_taken_as_resolved": "0.65 eV"}, "hole barrier": {"bar": "missed, with an error in a change of substrate of 0.80 eV, against a bar of 0.40 and 1.71 for predicting no change", "least_change_taken_as_resolved": "0.8 eV"}}, "failed": {"a barrier's change between two metals on one substrate": "an error of 0.44 eV, against a bar of 0.40 and 0.38 for predicting no change", "work of separation": "an error in a change of 1.04 J/m², against a bar of 0.45 and 0.54 for predicting no change"}}, "known_limit": "Against measurements of liquid metals on crystals with a gap, this method's works of separation did worse than predicting no change. They are those of ideal, clean faces, and can be many times the measured ones, above all on diamond, SiC and nitrides. Our DFT code often warns that a k-mesh, which is shifted off Γ, lacks the crystal's symmetry. For 107 bulk crystals with that warning, the HSE06 gaps were within 0.1 eV of VASP's. Its effect on the slabs is untested.", "warnings": ["r²SCAN often makes a magnetic metal's moments too large, as it may CoS₂'s.", "Nothing tests how far the two crystals would react in time, or whether this interface could be grown. Other faces, endings or oxygen contents can give very different values."], "substrate": {"formula": "Ca3Ti2O7", "space_group": "Cmc2_1", "lattice_lengths_A": [19.41, 5.4, 5.436], "face": "(100)", "cells_in_the_ending": 1, "outer_planes_before_relaxing": "Ca₂O₂, Ti₂O₂ at 1.8 Å, O₂ at 2.2 Å", "on_the_relaxed_bare_face": "each element's outermost atom lies at a depth of 0.0 Å for O, 0.2 Å for Ca and 1.9 Å for Ti", "hse06_gap_eV": 4.03, "r2scan_rvv10_gap_without_spin_orbit_coupling_eV": 2.87, "spin_orbit_coupling_included": false, "bare_ionisation_energy_eV": 5.39, "bare_electron_affinity_eV": 1.36}, "film": {"formula": "CoS2", "space_group": "Pa-3", "lattice_lengths_A": [5.504, 5.504, 5.504], "face": "(100)", "cells_in_the_ending": 1, "outer_planes_before_relaxing": "S₂, Co₂ at 0.6 Å, S₂ at 1.2 Å, S₂ at 2.8 Å", "on_the_relaxed_bare_face": "each element's outermost atom lies at a depth of 0.0 Å for S and 0.7 Å for Co", "note": "The lattice lengths are the unstrained crystal's, and the bare levels the strained film's.", "bare_work_function_eV": 4.65}, "fit": "1 cell of CoS₂(100) on 1 of Ca₃Ti₂O₇(100), with [001] along [010], in 29.4 Å² and 78 atoms; the film is strained by −1.2% and −1.9% in the plane and +1.7% along its normal", "values": {"electron_barrier_eV": 2.71, "hole_barrier_eV": 1.32, "work_of_separation_J_per_m2": 0.63, "shortest_distance_across_A": 2.89, "interface_dipole_eV": 0.58}, "standard_errors": {}, "definitions": {"electron_barrier_eV": "The substrate's conduction edge less the Fermi level.", "hole_barrier_eV": "The Fermi level less the substrate's valence edge.", "work_of_separation_J_per_m2": "The energy to part the interface into two relaxed slabs, with the film still strained.", "shortest_distance_across_A": "The shortest distance between an atom of the substrate and one of the film.", "interface_dipole_eV": "How far joining raises the film's levels against the substrate's, from where a common vacuum level puts them."}, "search": ["the learned potential PET-MAD, with D3's dispersion, relaxed 32 placings, and has a work of separation of 0.74 J/m² for this one", "Ca₃Ti₂O₇ ends, before relaxing and in one cell of its face, in Ca₂O₂, Ti₂O₂ at 1.8 Å, O₂ at 2.2 Å", "CoS₂ ends, before relaxing and in one cell of its face, in S₂, Co₂ at 0.6 Å, S₂ at 1.2 Å, S₂ at 2.8 Å", "the potential has no spin, and was given Ni in place of Co", "in the search, magnetic CoS₂ kept its bulk's structure throughout"], "other_endings": [], "bonding": "shortest distance across 2.89 Å (S–Ca, the film's atom first); contacts within 1.17 times their covalent radii and 0.7 Å of both atoms' shortest: S–Ca 6.8 per nm² at 2.89–2.97 Å", "magnetism": ["bulk CoS₂ is ferromagnetic, with 1.0 µB on Co and 1.0 µB for each formula unit, which came lowest from 6 collinear starts in VASP's r²SCAN before it was relaxed, by 59 meV for each magnetic atom; longer and non-collinear orders weren't tried, and the real crystal's may differ", "in our DFT code's spheres, which differ from VASP's, its magnetic atoms nearest the interface have 1.0 µB on Co, against 1.0 µB on Co at the bare face; inside the slab they have 1.0 µB on Co", "with spins started as in the bulk, the joined cell has 10.0 µB, and its parts 10.0"], "moments_of_the_structures_atoms_bohr_magnetons": [-0.0, -0.0, 0.0, -0.0, -0.0, -0.0, 0.0, 0.0, 0.0, -0.0, 0.0, 0.0, -0.0, -0.0, 0.0, 0.0, -0.0, -0.0, 0.0, 0.0, 0.0, 0.0, 0.0, 0.0, 0.0, 0.0, -0.0, -0.0, 0.0, 0.0, 0.0, 0.0, -0.0, -0.0, -0.0, -0.0, 0.0, 0.0, 0.0, 0.0, 0.0, 0.0, -0.0, -0.0, -0.0, -0.0, 0.02, 0.02, -0.04, -0.04, 1.07, 1.07, -0.03, -0.03, 0.01, 0.01, 0.97, 0.96, -0.01, -0.01, -0.01, -0.01, 1.01, 1.01, -0.0, -0.0, -0.02, -0.02, 1.0, 1.01, 0.01, 0.01, -0.02, -0.02, 1.02, 1.0, -0.03, -0.03], "structure": {"cell_A": [[5.4, 0.0, 0.0], [0.0, 5.436, 0.0], [0.0, 0.0, 46.08]], "symbols": "O O Ca Ca O O Ti Ti O O Ca Ca O O O O Ti Ti O O Ca Ca O O O O Ca Ca O O Ti Ti O O Ca Ca O O O O Ti Ti O O Ca Ca O O S S Co Co S S S S Co Co S S S S Co Co S S S S Co Co S S S S Co Co S S", "substrate_atoms": 48, "positions_from_the_learned_potential_A": [[1.7, 2.78, 6.86], [3.7, 0.07, 6.86], [1.46, 0.46, 7.07], [3.95, 3.18, 7.07], [0.25, 4.52, 8.48], [5.15, 1.8, 8.48], [1.35, 2.98, 8.71], [4.05, 0.26, 8.71], [2.46, 1.29, 9.01], [2.95, 4.01, 9.01], [4.04, 2.73, 10.68], [1.36, 0.01, 10.67], [4.43, 0.29, 10.66], [0.97, 3.01, 10.66], [2.91, 4.06, 12.28], [2.49, 1.34, 12.28], [4.05, 0.23, 12.58], [1.35, 2.95, 12.58], [5.19, 1.77, 12.82], [0.21, 4.49, 12.82], [4.01, 3.12, 14.29], [1.39, 0.41, 14.29], [3.71, 0.1, 14.48], [1.69, 2.82, 14.48], [4.39, 2.82, 16.52], [1.01, 0.1, 16.52], [4.09, 0.41, 16.71], [1.31, 3.12, 16.71], [2.91, 4.49, 18.19], [2.49, 1.77, 18.19], [4.05, 2.95, 18.42], [1.35, 0.23, 18.42], [5.19, 1.34, 18.72], [0.21, 4.06, 18.72], [1.34, 2.73, 20.34], [4.06, 0.01, 20.34], [1.73, 0.29, 20.33], [3.67, 3.01, 20.33], [0.24, 4.02, 21.98], [5.16, 1.3, 21.98], [1.34, 0.26, 22.31], [4.05, 2.98, 22.3], [2.45, 1.81, 22.5], [2.95, 4.52, 22.52], [1.26, 3.16, 23.94], [4.13, 0.46, 23.98], [1.0, 0.09, 24.13], [4.4, 2.78, 24.13], [0.41, 2.21, 39.22], [3.11, 0.68, 39.22], [1.0, 0.09, 38.61], [3.7, 2.81, 38.61], [1.59, 3.4, 38.0], [4.29, 4.93, 38.0], [4.29, 2.21, 36.42], [1.59, 0.68, 36.42], [3.7, 0.09, 35.81], [1.0, 2.81, 35.81], [3.11, 3.4, 35.2], [0.41, 4.93, 35.2], [0.41, 2.21, 33.62], [3.11, 0.68, 33.62], [1.0, 0.09, 33.01], [3.7, 2.81, 33.01], [1.59, 3.4, 32.4], [4.29, 4.93, 32.4], [4.29, 2.21, 30.82], [1.59, 0.68, 30.82], [3.7, 0.09, 30.21], [1.0, 2.81, 30.21], [3.11, 3.4, 29.6], [0.41, 4.93, 29.6], [0.41, 2.21, 28.02], [3.11, 0.68, 28.02], [1.0, 0.09, 27.41], [3.7, 2.81, 27.41], [1.59, 3.4, 26.8], [4.29, 4.93, 26.8]], "relaxed_positions_A": [[1.7, 2.78, 6.86], [3.7, 0.07, 6.86], [1.46, 0.46, 7.07], [3.95, 3.18, 7.07], [0.25, 4.52, 8.48], [5.15, 1.8, 8.48], [1.35, 2.98, 8.71], [4.05, 0.26, 8.71], [2.46, 1.29, 9.01], [2.95, 4.01, 9.01], [4.04, 2.73, 10.68], [1.36, 0.01, 10.67], [4.43, 0.29, 10.66], [0.97, 3.01, 10.66], [2.91, 4.06, 12.28], [2.49, 1.34, 12.28], [4.05, 0.23, 12.58], [1.35, 2.95, 12.58], [5.19, 1.77, 12.82], [0.21, 4.49, 12.82], [4.01, 3.12, 14.29], [1.39, 0.41, 14.29], [3.71, 0.1, 14.48], [1.69, 2.82, 14.48], [4.39, 2.82, 16.52], [1.01, 0.1, 16.52], [4.09, 0.41, 16.71], [1.31, 3.12, 16.71], [2.91, 4.49, 18.19], [2.49, 1.77, 18.19], [4.05, 2.95, 18.42], [1.35, 0.23, 18.42], [5.19, 1.34, 18.72], [0.21, 4.06, 18.72], [1.33, 2.72, 20.34], [4.06, 0.01, 20.34], [1.73, 0.29, 20.35], [3.67, 3.01, 20.35], [0.24, 4.03, 22.0], [5.16, 1.31, 22.0], [1.35, 0.26, 22.3], [4.04, 2.98, 22.3], [2.46, 1.8, 22.51], [2.95, 4.52, 22.53], [1.25, 3.15, 23.93], [4.13, 0.46, 23.96], [1.02, 0.1, 24.17], [4.38, 2.78, 24.18], [0.43, 2.21, 39.24], [3.13, 0.68, 39.24], [1.02, 0.09, 38.63], [3.72, 2.81, 38.63], [1.61, 3.4, 38.02], [4.31, 4.93, 38.02], [4.31, 2.21, 36.44], [1.61, 0.68, 36.44], [3.72, 0.09, 35.83], [1.02, 2.81, 35.83], [3.13, 3.4, 35.22], [0.43, 4.93, 35.22], [0.43, 2.21, 33.64], [3.13, 0.68, 33.64], [1.02, 0.09, 33.03], [3.72, 2.81, 33.03], [1.61, 3.4, 32.42], [4.31, 4.93, 32.42], [4.31, 2.2, 30.82], [1.61, 0.7, 30.82], [3.7, 0.09, 30.21], [1.0, 2.8, 30.21], [3.09, 3.41, 29.62], [0.39, 4.92, 29.62], [0.38, 2.18, 27.89], [3.08, 0.71, 27.9], [0.98, 0.06, 27.42], [3.69, 2.84, 27.43], [1.66, 3.44, 26.78], [4.34, 4.89, 26.74]], "largest_force_eV_per_A": 0.062}, "run_times": ["structure search with the learned potential PET-MAD and D3 (78 atoms): 211 s on 16 vCPUs (AMD EPYC).", "r²SCAN+rVV10 potentials and edges of a bulk crystal in our DFT code (24 atoms): 9 s on 16 vCPUs (AMD EPYC).", "HSE06 band edges of a bulk crystal in our DFT code (24 atoms): 19 s on 60 vCPUs (AMD EPYC).", "r²SCAN+rVV10 relaxation of a slab in our DFT code, 3 runs (30 to 78 atoms): 56 to 680 s each on 16 vCPUs (Intel Xeon).", "r²SCAN+rVV10 single point of a slab in our DFT code, 3 runs (30 to 78 atoms): 60 to 444 s each on 16 vCPUs (Intel Xeon)."]}